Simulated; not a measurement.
{"material": "amorphous Si₆₀Sr₄₀ oxide", "family": "silicate, aluminate and oxynitride glasses", "design": {"Al": 0, "Mg": 0, "Sr": 40, "La": 0, "Y": 0, "Sc": 0, "Ta": 0, "Ti": 0, "nitrogen": 0}, "nominal_atomic_percent": {"Si": 23.08, "Sr": 15.38, "O": 61.54}, "method": "One small cell of this glass, which a learned potential quenched from the melt. r²SCAN in the DFT code relaxed the atoms without spin, in a cell whose volume the potential had set, and HSE06 was run on the result. A gap lies between a cell's highest filled and lowest empty levels at Γ, so tail and defect states count. The formation energy is from the elements' crystals and O₂ and N₂ molecules, with no correction. The quench is many orders of magnitude faster than any real melt's, and the glass has no hydrogen or pores, so a deposited film may be denser or lighter. This composition may crystallise or unmix when it is really melted.", "check_against_measurements": "None of these values has been checked against measurements.", "atoms_in_the_cell": {"O": 48, "Si": 18, "Sr": 12}, "shows_crystalline_order": false, "formation_energy_ev_per_atom": -3.094, "r2scan_gap_ev": 4.31, "hse06_gap_ev": 5.394, "relaxation": {"converged": true, "steps": 8, "energy_change_ev": -0.125, "largest_force_left_ev_per_angstrom": 0.041}, "structure_from_the_learned_potential": {"cubic_cell_side_angstrom": 10.554, "positions_angstrom": {"O": [[4.243, 4.832, 10.349], [7.899, 5.393, 5.299], [10.308, 3.23, 3.514], [7.153, 6.612, 7.617], [9.894, 4.318, 1.137], [4.822, 8.873, 2.98], [8.704, 5.845, 2.944], [9.06, 4.639, 7.456], [2.368, 5.571, 5.119], [2.878, 4.04, 2.948], [8.268, 2.306, 1.937], [7.439, 2.025, 6.179], [1.979, 6.56, 9.278], [2.317, 9.372, 5.229], [3.995, 3.163, 5.259], [4.714, 10.451, 0.999], [4.495, 7.689, 5.296], [7.327, 2.59, 8.857], [4.409, 10.029, 6.572], [1.234, 6.115, 2.866], [4.336, 1.704, 3.036], [2.0, 8.287, 1.536], [1.328, 9.133, 8.794], [0.509, 2.693, 5.961], [0.184, 1.841, 1.313], [9.86, 10.234, 7.548], [6.415, 9.841, 8.431], [3.881, 6.443, 3.018], [6.025, 8.226, 0.73], [4.327, 2.319, 10.341], [6.309, 4.204, 7.079], [6.569, 4.254, 3.144], [10.202, 0.67, 4.253], [6.425, 6.881, 3.726], [2.01, 1.834, 4.062], [6.986, 10.25, 2.414], [2.395, 0.772, 0.545], [7.984, 5.784, 0.231], [1.827, 3.279, 10.358], [3.08, 7.845, 7.358], [0.571, 1.116, 9.297], [9.572, 9.627, 10.167], [5.229, 1.648, 7.517], [3.889, 0.102, 9.007], [10.464, 8.467, 3.134], [10.241, 6.881, 1.006], [0.451, 7.118, 7.173], [3.123, 3.604, 8.202]], "Si": [[5.166, 0.039, 7.925], [10.54, 10.059, 8.982], [0.422, 2.043, 4.483], [7.63, 5.259, 6.96], [1.224, 1.792, 0.082], [3.919, 0.758, 10.482], [1.629, 7.644, 8.155], [7.305, 5.506, 3.767], [3.428, 2.749, 3.823], [3.399, 3.619, 9.769], [4.936, 7.451, 3.754], [0.738, 7.53, 2.142], [3.515, 8.759, 6.08], [5.81, 9.445, 1.728], [9.713, 2.948, 2.008], [9.092, 5.772, 1.369], [6.577, 2.589, 7.424], [2.598, 5.529, 3.547]], "Sr": [[6.532, 3.69, 0.419], [6.64, 1.871, 3.831], [3.765, 7.112, 0.343], [9.278, 10.286, 1.961], [10.47, 9.083, 5.503], [4.071, 5.328, 6.803], [2.802, 1.735, 6.75], [0.04, 5.227, 9.335], [9.388, 2.029, 7.554], [10.512, 5.172, 5.424], [2.7, 10.246, 2.883], [7.64, 8.089, 9.446]]}}, "structure_relaxed_by_dft": {"cubic_cell_side_angstrom": 10.554, "positions_angstrom": {"O": [[4.259, 4.845, 10.351], [7.868, 5.309, 5.264], [10.326, 3.232, 3.519], [7.181, 6.617, 7.551], [9.88, 4.328, 1.149], [4.808, 8.856, 2.945], [8.649, 5.875, 2.91], [9.041, 4.613, 7.426], [2.32, 5.578, 5.1], [2.895, 4.037, 2.954], [8.306, 2.285, 1.956], [7.42, 2.016, 6.207], [1.96, 6.554, 9.317], [2.292, 9.352, 5.241], [3.978, 3.185, 5.271], [4.796, 10.511, 1.017], [4.48, 7.717, 5.288], [7.303, 2.578, 8.876], [4.363, 10.025, 6.609], [1.262, 6.107, 2.804], [4.344, 1.713, 3.058], [1.978, 8.317, 1.507], [1.366, 9.121, 8.811], [0.479, 2.686, 5.964], [0.212, 1.851, 1.31], [9.92, 10.233, 7.557], [6.469, 9.896, 8.366], [3.875, 6.442, 3.039], [6.047, 8.247, 0.701], [4.339, 2.323, 10.296], [6.294, 4.193, 7.102], [6.532, 4.259, 3.095], [10.226, 0.66, 4.23], [6.4, 6.872, 3.753], [2.017, 1.831, 4.086], [7.003, 10.214, 2.462], [2.436, 0.778, 0.577], [8.017, 5.786, 0.171], [1.863, 3.276, 10.361], [3.065, 7.794, 7.347], [0.614, 1.118, 9.315], [9.619, 9.625, 10.179], [5.196, 1.658, 7.534], [3.94, 0.046, 9.058], [10.467, 8.434, 3.161], [10.214, 6.91, 1.001], [0.422, 7.115, 7.235], [3.129, 3.638, 8.19]], "Si": [[5.169, 0.05, 7.927], [0.036, 10.054, 8.997], [0.425, 2.038, 4.488], [7.611, 5.234, 6.936], [1.267, 1.795, 0.093], [3.955, 0.763, 10.502], [1.634, 7.628, 8.178], [7.273, 5.488, 3.744], [3.427, 2.755, 3.831], [3.418, 3.635, 9.759], [4.92, 7.459, 3.757], [0.742, 7.529, 2.13], [3.49, 8.75, 6.095], [5.835, 9.44, 1.731], [9.734, 2.954, 2.011], [9.076, 5.788, 1.35], [6.562, 2.579, 7.448], [2.59, 5.522, 3.538]], "Sr": [[6.53, 3.694, 0.437], [6.652, 1.888, 3.862], [3.755, 7.12, 0.366], [9.277, 10.28, 1.957], [10.419, 9.078, 5.516], [4.089, 5.291, 6.725], [2.771, 1.742, 6.763], [10.49, 5.322, 9.29], [9.343, 2.001, 7.584], [10.488, 5.165, 5.419], [2.69, 10.247, 2.922], [7.631, 8.129, 9.368]]}}, "run_times": ["a learned potential's quench at 7 K/ps in LAMMPS, 4 melts to a run, 4 runs (398 to 400 atoms): 3,935 to 3,970 s each on 4 vCPUs (AMD EPYC).", "a learned potential's quench of 6 small cells in LAMMPS (78 atoms): 202 s on 4 vCPUs (AMD EPYC).", "r²SCAN relaxation, 6 runs (78 atoms): 31 to 160 s each on 16 vCPUs (AMD EPYC, Intel Xeon).", "r²SCAN single point, 6 runs (78 atoms): 5 to 12 s each on 16 vCPUs (AMD EPYC, Intel Xeon).", "HSE06 single point, 6 runs (78 atoms): 21 to 66 s each on 16 vCPUs (Intel Xeon)."]}